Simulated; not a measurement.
{"subject": "a clean grain boundary", "material": "WC (WC type)", "boundary": "(22-43) twin boundary", "method": "Plane-wave PAW DFT in our DFT code, at 0 K, without vibrations or spin–orbit coupling. The cell is a periodic bicrystal of 84 atoms, with two equivalent boundaries about 12 Å apart. r²SCAN relaxed its atoms (to 0.01 eV/Å, from a shaken start in place of the program's test for saddles) and its third vector, with the other two held at r²SCAN's bulk lattice. The boundary's energy is the bicrystal's excess over the perfect crystal, on the same k-points in the plane. The work of separation is the energy to part one boundary into two faces in the same repeat, so it has no plastic work and no larger reconstruction. The faces are as the cut leaves them, and may keep part of the boundary. r²SCAN relaxed the faces on a coarser mesh, and their energy is on the bicrystal's. The values in PBEsol and RPBE are single points on r²SCAN's structures, scaled evenly to each method's own bulk volume. The bicrystal's mesh has 90 k-points, a Gaussian smearing of 0.15 eV is extrapolated to none, and the smooth cutoff's middle is 450 eV in r²SCAN, 450 eV in PBEsol and 450 eV in RPBE. The search for lower electronic states was on for these energies.", "search": "Potentials only proposed the structures. 1,491 trials, many with annealing, varied the grains' slide and the boundary's number of atoms, in repeats of up to 2 coincidence cells, at the crystal's own composition. Most ran on the learned potential NEP89, and the learned potential PET-MAD ranked the best. The first two searches, which were independent, ended on the same energy. r²SCAN relaxed 3 candidates, and this is the lowest that ended soundly, or the simplest within 0.003 J/m² plus 0.7% of it. The cut is the weakest that the potential found among 73 flat and wavy ones.", "lab_check": "Our energies of conducting compounds' boundaries have no lab check, as we found no usable measurement.", "our_tests": "These are of samples from all our crystals. Of 62 boundaries searched again, about three times as long and from other seeds, 4 fell by 3 to 5% in energy and no other by over 1%. In 30, grains 1.7 times as thick changed the energy by 1.3% on average (at most 6.5%), and the excess volume by 0.03 Å (10% of its mean). Relaxing 13 again, with no symmetry and the program's own tolerances and test for saddles, left 12 within 0.5%, while one grain of the other transformed. On six, VASP's r²SCAN was within 3% of our DFT code's in the work of separation, and in the energy within 4%, or 0.003 J/m² for a twin of 0.02.", "doubts": ["Its work of separation is an upper bound, as a larger repeat or a further search may find a weaker cut."], "geometry": {"relation": "The upper grain is the lower one turned by 180° about the boundary's normal.", "disorientation_deg": 93, "lower_grain's_directions": {"x": "[1-100]", "y": "[11-2-4]"}, "r²SCAN_lattice_constants_A": [2.913, 2.913, 2.836], "in_series": ["twins by 180° on planes through [1-100], at 105° (twice the plane's angle to (0001))", "twins by 180° about the boundary's normal"]}, "boundary_energy_J_m2": {"r²SCAN": 4.278, "PBEsol": 4.304, "RPBE": 3.921}, "work_of_separation_J_m2": {"r²SCAN": 4.44, "PBEsol": 4.78, "RPBE": 3.73}, "agreement": "The methods agree on the sign of the boundary's energy, and span 9% of r²SCAN's value. The methods agree on the sign of the work of separation, and span 24% of r²SCAN's value.", "r²SCAN_plain_faces": {"about": "r²SCAN relaxed the perfect crystal's slab, 14 Å thick or more and in its smallest repeat, at the flat cut on this plane that the potential found weakest. Where the grains' planes differ, it's the mean of their two slabs. The work to those faces is the work of that cleaving less the boundary's energy.", "work_of_cleaving_the_perfect_crystal_J_m2": 8.71, "work_of_separation_to_those_faces_J_m2": 4.44}, "r²SCAN_form": {"about": "A bond joins unlike atoms within 2.75 Å, so any between like atoms go uncounted. An atom is disturbed if its nearest shells, of twelve or more atoms, lie, as a root mean square, over a tenth of the shortest bond from their places in either grain. A hole's radius is the distance from its middle to the nearest nucleus. Counts are for one boundary.", "excess_volume_A3_per_A2": 0.37, "repeat_in_coincidence_cells": 1, "repeat's_area_A2": 36.1, "the_boundary's_plane_is": "no mirror or glide plane", "disturbed_atoms_per_nm2": 44.3, "net_bonds_missing_per_nm2": 13.8, "bonds_cut_in_separation_per_nm2": 16.6, "shortest_distances_A": {"bicrystal": {"C–C": 1.42, "C–W": 2.07, "W–W": 2.53}, "bulk": {"C–C": 2.84, "C–W": 2.2, "W–W": 2.84}}, "roomiest_hole's_radius_A": {"bicrystal": 2.04, "bulk": 1.82}}, "r²SCAN_sites": {"about": "The 12 most disturbed of the boundary's unlike sites, and then the bulk's.", "columns": ["element", "height_over_the_boundary_A", "in_each_repeat", "bonds", "shortest_bond_A", "mean_bond_A", "voronoi_volume_A3", "bader_charge_e"], "rows": [["C", 0.48, 1, 4, 2.12, 2.16, 10.1, -0.94], ["W", -0.82, 1, 6, 2.12, 2.29, 12.4, 1.35], ["W", -0.37, 1, 4, 2.09, 2.15, 12.1, 1.08], ["C", 1.0, 1, 6, 2.13, 2.27, 11.4, -1.42], ["C", -1.18, 1, 6, 2.07, 2.22, 10.7, -1.47], ["C", -0.47, 1, 5, 2.12, 2.26, 9.8, -1.02], ["W", 1.32, 1, 6, 2.17, 2.21, 11.4, 1.41], ["W", 0.77, 1, 5, 2.14, 2.22, 11.7, 1.15], ["C", -1.72, 1, 5, 2.15, 2.17, 11.8, -1.41], ["W", 1.79, 1, 5, 2.15, 2.21, 12.2, 1.32], ["W", -1.32, 1, 6, 2.17, 2.3, 12.0, 1.39], ["W", -2.07, 1, 5, 2.07, 2.17, 11.3, 1.27], ["W", "bulk", null, 6, 2.2, 2.2, 10.4, 1.49], ["C", "bulk", null, 6, 2.2, 2.2, 10.4, -1.49]]}, "r²SCAN_other_forms": [{"repeat_in_coincidence_cells": 1, "boundary_energy_J_m2": 4.35, "excess_volume_A3_per_A2": 0.33}, {"repeat_in_coincidence_cells": 1, "boundary_energy_J_m2": 4.566, "excess_volume_A3_per_A2": 0.42}], "r²SCAN_structure": {"about": "The relaxed bicrystal, in Cartesian Å. One boundary lies at z = 12.49, and the other at about 0.", "cell": [[5.045, 0.0, 0.0], [-2.522, 7.159, 0.0], [0.0, 0.0, 24.97]], "atoms": ["C 1.47 6.77 0.48", "W -0.30 1.64 0.77", "C -1.17 3.77 1.00", "W -0.30 5.78 1.32", "C 1.40 0.61 1.55", "W 2.21 2.66 1.79", "C 1.32 4.62 2.19", "W 2.24 6.62 2.45", "C 3.88 1.49 2.73", "W -0.32 3.51 3.01", "C -1.15 5.53 3.30", "W 2.21 0.38 3.58", "C 1.38 2.39 3.85", "W 2.20 4.39 4.16", "C 1.36 6.40 4.46", "W -0.31 1.26 4.74", "C -1.15 3.27 5.03", "W -0.31 5.29 5.32", "C 1.37 0.14 5.61", "W 2.21 2.15 5.89", "C 1.36 4.16 6.17", "W 2.21 6.17 6.47", "C 3.89 1.03 6.76", "W -0.31 3.04 7.05", "C -1.15 5.05 7.34", "W -0.32 7.06 7.62", "C 1.38 1.91 7.92", "W 2.20 3.92 8.18", "C 1.37 5.94 8.46", "W 4.73 0.81 8.79", "C 3.88 2.78 9.09", "W -0.32 4.81 9.36", "C -1.13 6.81 9.66", "W 2.22 1.64 9.93", "C 1.32 3.68 10.19", "W 2.22 5.72 10.41", "C 3.90 0.60 10.76", "W -0.41 2.60 11.16", "C -1.29 4.65 11.30", "W -0.13 6.53 11.67", "C 1.35 1.40 12.01", "W 2.07 3.39 12.11", "C 1.05 0.38 12.96", "W 2.83 5.51 13.26", "C 3.70 3.38 13.49", "W 2.82 1.38 13.80", "C 1.12 6.55 14.03", "W 0.31 4.50 14.28", "C 1.21 2.54 14.67", "W 0.28 0.54 14.94", "C -1.36 5.67 15.21", "W 2.84 3.65 15.50", "C 3.68 1.63 15.79", "W 0.31 6.78 16.06", "C 1.14 4.77 16.33", "W 0.32 2.77 16.64", "C 1.16 0.76 16.95", "W 2.83 5.90 17.22", "C 3.67 3.89 17.51", "W 2.84 1.87 17.81", "C 1.15 7.02 18.09", "W 0.31 5.01 18.37", "C 1.16 3.00 18.66", "W 0.31 0.98 18.95", "C -1.37 6.13 19.25", "W 2.84 4.12 19.53", "C 3.67 2.11 19.82", "W 2.84 0.09 20.10", "C 1.15 5.25 20.40", "W 0.32 3.24 20.67", "C 1.16 1.22 20.95", "W -2.20 6.35 21.27", "C -1.36 4.37 21.58", "W 2.85 2.35 21.84", "C 3.65 0.35 22.14", "W 0.31 5.51 22.41", "C 1.20 3.48 22.67", "W 0.30 1.44 22.90", "C -1.38 6.56 23.25", "W 2.93 4.56 23.65", "C 3.81 2.50 23.79", "W 2.65 0.63 24.15", "C 1.17 5.76 24.50", "W 0.45 3.77 24.60"]}, "run_times": ["search for the boundary's low forms, on the learned potential NEP89 (in LAMMPS) and the learned potential PET-MAD, 2 runs: 955 to 958 s each on 16 vCPUs (AMD EPYC).", "r²SCAN relaxation of the bulk, in our DFT code (2 atoms): 23 s on 16 vCPUs (AMD EPYC).", "r²SCAN relaxation of one form of the boundary, with single points of it and of the perfect crystal, in our DFT code, 3 runs (84 atoms): 249 to 353 s each on 16 vCPUs (AMD EPYC, Intel Xeon 6975P-C).", "r²SCAN single points of the bicrystal and the perfect crystal, in our DFT code (84 atoms): 703 s on 16 vCPUs (Intel Xeon).", "search for the weakest cut, on the learned potential PET-MAD (84 atoms): 118 s on 16 vCPUs (AMD EPYC).", "r²SCAN relaxation and single point of the cleaved cell, in our DFT code (84 atoms): 1,706 s on 16 vCPUs (Intel Xeon).", "PBEsol relaxation of the bulk, in our DFT code (2 atoms): 26 s on 16 vCPUs (AMD EPYC).", "PBEsol single points of the bicrystal and the perfect crystal, in our DFT code (84 atoms): 22 s on one H100.", "PBEsol single point of the cleaved cell, in our DFT code (84 atoms): 22 s on one H100.", "RPBE relaxation of the bulk, in our DFT code (2 atoms): 22 s on 16 vCPUs (AMD EPYC).", "RPBE single points of the bicrystal and the perfect crystal, in our DFT code (84 atoms): 22 s on one H100.", "RPBE single point of the cleaved cell, in our DFT code (84 atoms): 27 s on one H100.", "r²SCAN single points of the bicrystal and the perfect crystal, in our DFT code, 2 runs (84 atoms): 45 to 59 s each on one H100.", "search for the perfect crystal's weakest flat cut, on the learned potential PET-MAD (50 atoms): 46 s on 8 vCPUs (AMD EPYC).", "r²SCAN relaxation and single point of the cleaved cell, in our DFT code (50 atoms): 23 s on one H100."]}